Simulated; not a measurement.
{"formula": "V5Mn4P4", "space_group": "I4/m", "property": "Bader charges", "method": {"name": "r²SCAN, with Bader's analysis of the density", "program": "our DFT code", "known_error": "In our tests on over 100 crystals, our DFT code's and VASP's mean charges of an element differed by 0.01 e in the median, and by about 0.3 e at most, in perchlorates, where our DFT code's match a calculation with all the electrons."}, "notes": ["Sites are numbered by element in the order of the structure's list, and are given only where an element's atoms differ by 0.05 e or more.", "A Bader charge is not an oxidation state: in a salt it's usually smaller, and in an alloy it also counts how the atoms share the space.", "Our own script averages the atoms' charges, and gives any maximum of the density on a bond between two like atoms of a non-metal or metalloid to those atoms.", "Electrons between the atoms, as in an electride, count as an atom's unless the density has a maximum there.", "The remaining notes are on the crystal's structure and ground state.", "r²SCAN can give a metal moments that are too large, or that the real one lacks, and can choose the wrong order."], "caution": "The crystal's structure or ground state is in some doubt; see the notes after the results.", "structure": {"cell": {"a": 9.659, "c": 3.389}, "sites": [["V", "2a", 0, 0, 0], ["V", "8h", 0.3056, 0.3798, 0], ["Mn", "8h", 0.1039, 0.5869, 0], ["P", "8h", 0.0645, 0.2416, 0]], "relaxed_in": "r²SCAN", "starting_structure": "a guess, made by putting other elements into a known structure and scaling its cell"}, "values": {"mean_charges_e": {"V": 0.99, "Mn": 0.28, "P": -1.52}, "charges_of_unlike_sites_e": {"V1": 0.81, "V2": 1.03}, "mean_basin_volumes_Å3": {"V": 10.3, "Mn": 10.4, "P": 16.2}}, "ground_state": {"method": "r²SCAN", "program": "our DFT code", "energy_above_hull_meV_per_atom": 52, "magnetic_order": "antiferromagnetic"}, "notes_on_the_results": {"notes": ["The remaining notes are on the crystal's structure and ground state.", "In its magnetic order, a distortion strains the crystal by up to 0.3% and shifts atoms by up to 0.02 Å, which is averaged out in the structure that is given."]}, "run_times": {"this_property": ["Our DFT code, r²SCAN single point with Bader charges (26 atoms, 324 k-points, spin-polarised): 3.8 min on 16 vCPUs (AMD EPYC)."]}}